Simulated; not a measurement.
{"property": "segregation of a dopant, solute or vacancy to a planar fault", "host": "NiAl", "host_structure": "B2", "fault": "antiphase boundary on (1 1 0), with a shift of 1/2[1 -1 1]", "guest": "Hf on a site of Ni", "series": ["Guests on sites of Ni at the antiphase boundary on (1 1 0), with a shift of 1/2[1 -1 1] in B2 NiAl"], "definition": "A segregation energy is that of the cell with the guest at a site, less that with it at the reference, 11.2 Å from the fault's middle. A negative one means that the fault binds the guest. As the clean fault relaxed, its two sides moved 0.8 Å sideways from the ideal structure's.", "method": "r²SCAN, with plane waves and PAW, in a fixed periodic cell of 144 sites, in which the faults lie 24 Å apart and the guest 8.1 Å from its images. The learned potential PET-MAD, which knows no charge, relaxed 15 starts, with the guest or its neighbours pushed off each site. r²SCAN relaxed every atom, from each ideal site, keeping each start's symmetry. The plane waves faded out smoothly about a cutoff of 480 eV, with Gaussian smearing of 0.2 eV, and energies are taken to zero width. It was relaxed on 3×3×1 k-points, and its energy is on 9×8×2. The DFT code's search for lower electronic states ran on each final structure, on the coarser mesh, and included magnetic ones. PBEsol and RPBE repeated the main sites as single points on r²SCAN's structures, at 360 and 360 eV. The structures were scaled by 0.999 for PBEsol and 1.018 for RPBE, which brings the pure host to that functional's own volume. There is no spin–orbit coupling, and no vibration or temperature. Neighbours are listed out to 3.03 Å, or to 1.22 times the nearest one's distance if that is more.", "known_errors": "These segregation energies haven't been checked against measurements. Wider or longer cells, or denser k-meshes, moved the energies of ten substitutional solutes in nonmagnetic elemental metals by 0.005 eV (5%) on average, and at most by 0.02. Larger cells weren't tried in compounds. A search with three times the starts and no symmetry changed one of 13 cases drawn at random, none of them an interstitial, by over 0.01 eV. That was Ni in TiN, by 0.06, which can leave its site in several directions. A metal's expansion is an estimate, corrected by the finer mesh's stress and a guessed stiffness, and can differ by 0.05 Å from its relaxed structure's.", "segregation_energy_on_the_site_nearest_the_fault's_middle_eV": {"r2SCAN": -0.835, "PBEsol": -0.796, "RPBE": -0.696}, "agreement": "The methods agree on the sign. They span 0.139, or 18% of their mean size.", "sites": [{"height_ang": -1.04, "segregation_energy_eV": {"r2SCAN": -0.835, "PBEsol": -0.796, "RPBE": -0.696}, "r2SCAN": {"without_the_guest": {"neighbours_ang": "2 Al at 2.468, 2 Al at 2.477, 2 Al at 2.484, 1 Al at 2.497, 2 Ni at 2.673, 4 Ni at 2.864", "bader_charge_e": -1.8}, "neighbours_ang": "2 Ni at 2.566, 2 Al at 2.636, 1 Al at 2.686, 2 Al at 2.739, 2 Al at 2.748, 1 Ni at 2.805, 2 Ni at 2.814, 1 Ni at 3.068", "move_off_the_site_ang": 0.24, "segregation_on_the_coarser_mesh_eV": -0.812}}, {"height_ang": -3.07, "segregation_energy_eV": {"r2SCAN": 0.195, "PBEsol": 0.194, "RPBE": 0.176}, "r2SCAN": {"without_the_guest": {"neighbours_ang": "2 Al at 2.449, 6 Al at 2.480, 1 Ni at 2.835, 4 Ni at 2.864, 1 Ni at 2.874", "bader_charge_e": -2.0}, "neighbours_ang": "2 Al at 2.658, 4 Al at 2.671, 2 Al at 2.681, 1 Ni at 2.724, 1 Ni at 2.796, 1 Ni at 2.822, 2 Ni at 2.827, 1 Ni at 2.863", "move_off_the_site_ang": 0.06, "bader_charge_e": 0.84, "segregation_on_the_coarser_mesh_eV": 0.216}}, {"height_ang": -5.08, "segregation_energy_eV": {"r2SCAN": -0.093}, "r2SCAN": {"without_the_guest": {"neighbours_ang": "2 Al at 2.476, 6 Al at 2.484, 1 Ni at 2.835, 2 Ni at 2.864, 3 Ni at 2.874", "bader_charge_e": -1.92}, "neighbours_ang": "3 Al at 2.669, 1 Al at 2.672, 2 Al at 2.683, 2 Al at 2.703, 1 Ni at 2.741, 1 Ni at 2.803, 1 Ni at 2.810, 2 Ni at 2.830, 1 Ni at 2.845", "move_off_the_site_ang": 0.04, "bader_charge_e": 0.84, "segregation_on_the_coarser_mesh_eV": -0.075}}, {"height_ang": -9.14, "segregation_energy_eV": {"r2SCAN": 0.018}, "r2SCAN": {"without_the_guest": {"neighbours_ang": "8 Al at 2.481, 1 Ni at 2.856, 5 Ni at 2.864", "bader_charge_e": -1.93}, "neighbours_ang": "4 Al at 2.668, 3 Al at 2.688, 1 Al at 2.692, 2 Ni at 2.798, 1 Ni at 2.809, 3 Ni at 2.820", "move_off_the_site_ang": 0.01, "bader_charge_e": 0.84, "segregation_on_the_coarser_mesh_eV": 0.022}}, {"height_ang": -11.16, "role": "the reference", "stands_at_eV": 0.0, "r2SCAN": {"without_the_guest": {"neighbours_ang": "8 Al at 2.480, 6 Ni at 2.864", "bader_charge_e": -1.94}, "neighbours_ang": "4 Al at 2.668, 4 Al at 2.689, 1 Ni at 2.801, 3 Ni at 2.808, 2 Ni at 2.822", "move_off_the_site_ang": 0.01, "bader_charge_e": 0.84}}], "relaxation_volume_at_the_reference_from_the_cell's_pressure_r2SCAN_ang3": 16.0, "clean_fault_r2SCAN": {"energy_mJ_per_m2": 550, "expansion_along_the_normal_ang": 0.09, "volume_for_each_site_ang3": 11.79}, "perfect_crystal_r2SCAN": {"space_group": "Pm-3m (221)", "unstrained_cell_to_which_the_indices_refer": {"a_ang": 2.864, "b_ang": 2.864, "c_ang": 2.864, "alpha": 90.0, "beta": 90.0, "gamma": 90.0}, "bulk_modulus_at_fixed_shape_and_sites_GPa": 176}, "structures_r2SCAN": {"about": "The atoms are those nearest the guest, in Å from it, with z along the fault's normal.", "cell_ang": [[0.0, 8.1, 0.0], [-8.592, 0.0, 0.0], [-1.432, -2.842, 24.389]], "at_a_height_of_-1.04_ang": ["Hf 0.000 0.000 0.000", "Ni -1.463 -0.611 2.015", "Ni 1.474 -0.607 2.013", "Al -1.608 -2.080 -0.188", "Al 1.617 -2.075 -0.191", "Al 0.008 1.605 2.154", "Al -1.456 2.312 -0.188", "Al 1.464 2.308 -0.186", "Al -1.489 0.177 -2.301", "Al 1.497 0.176 -2.298", "Ni -2.797 0.140 -0.169", "Ni 0.002 -1.849 -2.120", "Ni 2.807 0.140 -0.167", "Ni 0.005 2.169 -2.171", "Al 0.008 -2.563 2.000", "Al -2.805 1.437 2.008", "Al 2.821 1.438 2.011", "Ni 0.008 -3.844 -0.176", "Al 0.006 -0.555 3.997", "Ni -2.875 -1.860 -2.223", "Ni 2.888 -1.860 -2.224", "Ni -2.882 2.194 -2.191", "Ni 2.889 2.193 -2.190", "Ni 0.004 0.194 -4.253", "Ni -1.459 3.560 1.980", "Ni 1.472 3.561 1.980", "Al -2.917 -2.615 2.052", "Al 2.930 -2.614 2.050", "Ni -1.447 1.475 4.057", "Ni 1.460 1.475 4.057"], "at_the_reference": ["Hf 0.000 0.000 0.000", "Al -1.545 -2.172 0.005", "Al 1.545 -2.173 0.005", "Al 1.542 2.177 0.003", "Al -1.543 2.178 0.002", "Al 1.535 0.003 2.208", "Al 1.539 0.008 -2.204", "Al -1.536 0.003 2.207", "Al -1.539 0.008 -2.205", "Ni 0.000 -1.970 -1.991", "Ni 0.000 -1.974 1.996", "Ni 0.000 1.981 -1.990", "Ni -0.002 1.977 1.996", "Ni 2.821 0.002 0.005", "Ni -2.822 0.004 0.004", "Ni 0.000 -4.046 0.004", "Ni -2.882 -2.025 -2.054", "Ni 2.883 -2.025 -2.054", "Ni 2.884 2.032 2.059", "Ni -2.884 -2.031 2.062", "Ni -2.885 2.032 2.059", "Ni 2.884 2.039 -2.056", "Ni 2.885 -2.032 2.062", "Ni -2.887 2.040 -2.057", "Ni 0.001 0.010 -4.119", "Ni -0.001 0.009 4.121"]}, "run_times": ["r²SCAN relaxation of the perfect crystal, in the DFT code (2 atoms): 16 s on 8 vCPUs (AMD EPYC).", "a search of a boundary's structures on the learned potential PET-MAD (24 atoms): 40 s on 16 vCPUs (AMD EPYC).", "r²SCAN relaxation of a fault, with single points of it and of the perfect crystal, in the DFT code (24 atoms): 543 s on 16 vCPUs (AMD EPYC).", "a search of a guest's sites and forms on the learned potential PET-MAD (144 atoms): 60 s on 16 vCPUs (AMD EPYC).", "r²SCAN runs of the wide cell without a guest, in the DFT code, 2 runs (144 atoms): 323 to 497 s each on 16 vCPUs (AMD EPYC).", "r²SCAN relaxation and single point of a guest at one site, in the DFT code, 5 runs (144 atoms): 697 to 1,676 s each on 32 vCPUs (AMD EPYC, Intel Xeon).", "PBEsol search for the perfect crystal's volume, in the DFT code (2 atoms): 5 s on 8 vCPUs (AMD EPYC).", "PBEsol single points on r²SCAN's structures, in the DFT code, 3 runs (144 atoms): 598 to 698 s each on 16 vCPUs (AMD EPYC, Intel Xeon).", "RPBE search for the perfect crystal's volume, in the DFT code (2 atoms): 7 s on 8 vCPUs (AMD EPYC).", "RPBE single points on r²SCAN's structures, in the DFT code, 3 runs (144 atoms): 690 to 795 s each on 16 vCPUs (AMD EPYC, Intel Xeon)."]}